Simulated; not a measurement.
{"formula": "Nb6AuAl", "space_group": "Pm-3", "property": "plasma frequency and Fermi velocity", "method": {"name": "r²SCAN", "program": "The DFT code and BoltzTraP2 26.3.1", "known_error": "In our tests on 28 metals, its plasma frequencies missed the measured ones by 13% in the median and were mostly too high, most of all in the magnets Fe and FeSn, at 1.7 and 2.6 times the measured."}, "notes": ["BoltzTraP2 interpolated the bands from 589 irreducible k-points. The sums over the Fermi surface are at 300 K, without spin–orbit coupling. The plasma frequency is Drude's, unscreened. All electrons are taken to have one mean free path λ, which isn't calculated. Correlations that make electrons heavier are left out.", "These are the figures of the magnetic order that is given, and can change much with that order."], "caution": "The crystal's structure or ground state is in some doubt; see the notes after the results.", "values": {"plasma_frequency_eV": 3.22, "rms_fermi_velocity_1e5_m_per_s": 2.25, "resistivity_times_mean_free_path_1e-16_ohm_m2": 12.4, "spin_polarisation_of_current_percent": -12}, "structure": {"cell": {"a": 5.202}, "sites": [["Nb", "6f", 0.2512, 0, 0.5], ["Au", "1a", 0, 0, 0], ["Al", "1b", 0.5, 0.5, 0.5]], "relaxed_in": "r²SCAN", "starting_structure": "a guess, made by putting other elements into another crystal's structure, and relaxing or resizing it with learned potentials"}, "ground_state": {"method": "r²SCAN", "program": "dft", "energy_above_hull_meV_per_atom": 20, "magnetic_order": "ferromagnetic", "kind_of_order_is_decided_in_this_method": false}, "notes_on_the_results": {"notes": ["The mean plasma frequency is 2.14 eV for the majority spin and 2.41 eV for the minority spin, which add in squares. In these sums the two spins have 0.68 and 0.70 states per eV and atom, with root-mean-square velocities of 2.13 and 2.36 × 10⁵ m/s. With one relaxation time, the current's spin polarisation is 12%, in favour of the minority spin.", "The remaining notes are on the crystal's structure and ground state.", "The magnetic order is undecided, since the lowest states are too close to rank with confidence. DFT often gives a metal weak moments that the real one lacks, so this one's may not be real."]}, "run_times": {"this_property": ["r²SCAN single point with band energies, 7 runs (8 atoms, 686 k-points, spin-polarised): from 8 s (bands at 38 k-points) to 24 s (bands at 589 k-points) on 16 vCPUs (AMD EPYC), summing to 2.1 min.", "BoltzTraP2, band interpolation and Boltzmann transport, 4 runs (8 atoms, 12 bands): from 9 s (38 irreducible k-points) to 10 s (589 irreducible k-points) on 4 vCPUs (Intel Xeon), summing to 37 s.", "Together these used 36 vCPU-minutes."]}}